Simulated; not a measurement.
{"formula": "Ca2PdZn16", "space_group": "R3m", "property": "plasma frequency and Fermi velocity", "method": {"name": "r²SCAN", "program": "The DFT code and BoltzTraP2 26.3.1", "known_error": "In our tests on 28 metals, its plasma frequencies missed the measured ones by 13% in the median and were mostly too high, most of all in the magnets Fe and FeSn, at 1.7 and 2.6 times the measured."}, "notes": ["BoltzTraP2 interpolated the bands from 1572 irreducible k-points. The sums over the Fermi surface are at 300 K, without spin–orbit coupling. The plasma frequency is Drude's, unscreened. All electrons are taken to have one mean free path λ, which isn't calculated. Correlations that make electrons heavier are left out."], "structure": {"cell": {"a": 8.947, "c": 12.966}, "sites": [["Ca", "3a", 0, 0, 0], ["Ca", "3a", 0, 0, 0.322], ["Pd", "3a", 0, 0, 0.5612], ["Zn", "3a", 0, 0, 0.762], ["Zn", "9b", 0.1653, 0.8347, 0.1456], ["Zn", "9b", 0.1654, 0.8346, 0.4913], ["Zn", "9b", 0.1698, 0.8302, 0.839], ["Zn", "18c", -0.0001, 0.2922, 0.6577]], "relaxed_in": "r²SCAN", "starting_structure": "a guess, made by putting other elements into another crystal's structure, and relaxing or resizing it with learned potentials"}, "values": {"plasma_frequency_eV": 4.38, "rms_fermi_velocity_1e5_m_per_s": 6.36, "resistivity_times_mean_free_path_1e-16_ohm_m2": 17.5, "lowest_plasma_frequency_eV": 4.12, "highest_plasma_frequency_eV": 4.87, "resistivity_times_mean_free_path_along_best_axis_1e-16_ohm_m2": 14.4, "resistivity_times_mean_free_path_along_worst_axis_1e-16_ohm_m2": 19.5}, "ground_state": {"method": "r²SCAN", "program": "dft", "energy_above_hull_meV_per_atom": 9, "magnetic_order": "none"}, "notes_on_the_results": {"notes": ["The plasma frequency is 4.12 eV in the ab plane and 4.87 along c, with a root mean square of 4.38. On their own k-mesh, these sums have 0.29 states per eV and atom at the Fermi level.", "The resistivity times λ is 19.5 × 10⁻¹⁶ Ω m² in the ab plane and 14.4 along c, with a harmonic mean of 17.5."]}, "run_times": {"this_property": ["r²SCAN single point with band energies, 9 runs (19 atoms, 175 k-points): from 17 s (bands at 44 k-points) to 5.9 min (bands at 1,572 k-points) on 16 vCPUs (AMD EPYC), summing to 15 min.", "BoltzTraP2, band interpolation and Boltzmann transport, 5 runs (19 atoms, 7 bands): from 4 s (44 irreducible k-points) to 16 s (1,572 irreducible k-points) on 4 vCPUs (AMD EPYC), summing to 35 s.", "Together these used 4.0 vCPU-hours."]}}